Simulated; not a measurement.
{"reaction": "Ru(Me-amd)2(CO) + H2 → RuH2(Me-amd)2(CO)", "what": "Oxidative addition in the gas: the metal inserts into the H–H bond of H2.", "abbreviations": {"Me-amd": "N,N'-dimethylacetamidinate, C4H9N2"}, "about": "One reaction of two uncharged molecules in the gas. The first is a precursor for atomic layer or chemical vapour deposition, a fragment of one or the product of its earlier exchanges, and the other a co-reactant, etchant, by-product or radical that it may meet. Such reactions run where doses overlap, and are only analogues of those on a surface. The reaction was listed by rule, so the same pair may react faster in another way, and its molecules may never have been made. Each is taken as a monomer, though some, such as BH3 and many of Al's, dimerise. Formulas show which atoms are joined, and no multiple bonds.", "method": {"program": "PySCF 2.15.1, in Gaussian basis sets with density fitting. Elements beyond Kr have scalar-relativistic core potentials, and lighter ones no relativity.", "search": "The learned potential OrbMol-v2 searched each molecule's shapes, conformers and spins. It sought the path from random guesses with the bonds half made, and by drawing the free molecules together, and followed each saddle down on both sides. Isomers of one complex are taken to interconvert freely.", "structures": "The lowest few forms of each molecule and the lowest path's saddles were relaxed in ωB97X-D3(BJ), in def2-TZVP with def2-SVP on C and H. So were that path's intermediates, and the reactants' complex and the deepest one where the potential binds them by over 34 kJ/mol, in one whole spin. That functional also gave the harmonic vibrations (by finite differences), the dipoles, the Mayer bond orders and the Hirshfeld charges, whose free atoms are spherical, spin-restricted Hartree–Fock ones.", "energies": "Single points on those structures in def2-TZVPD, with no counterpoise correction. ωB97M-V is the main method, and each molecule has the spin that is lowest in it. Open shells are unrestricted, and so is a singlet saddle, pair's complex or molecule with a partly filled d shell, where ωB97X-D3(BJ) finds that lower. Those states were tested for stability only in that functional, from which the others start. The d⁰ molecules of Cr, Ru and Os were tested too, unless a doubt says otherwise, but are taken as open shells only where all four functionals prefer that by 8 kJ/mol or more, since exact exchange favours it. Other singlet molecules are restricted and untested. r²SCAN has no exact exchange, and usually puts barriers too low. Spin–orbit coupling is left out, but for the levels of free O, OH and halogen atoms, which are from separate first-order PBE0 runs in our DFT code.", "thermal_terms": "Ideal gases at 1 bar, of rigid rotors with unscaled harmonic vibrations, each in one conformer. The entropy of modes under about 100 cm⁻¹ is damped by Grimme's formula. All the methods share these terms."}, "known_errors": ["Against measurements on small molecules, ωB97M-V missed three of our five marks. Its reaction enthalpies are off by 7 kJ/mol on average (8%) in 27 cases with no transition metal, which passed, and by 20 (24%) in 14 with one, which missed. Its 16 rates of abstraction are off threefold on average, which passed. Its 12 other rates are off twentyfold, and their changes between like cases by 106%, which missed. The worst are its only two of transition metals: Ti(NMe2)4 with NH3 is ten million times too slow, for no known reason, and Fe(CO)4 with H2, which changes spin, 20,000 times too fast. Its 20 activation energies are off by 7 kJ/mol (42%), which missed. In that order CCSD(T), which lacks that Ti case, is off by 6%, 16%, elevenfold, eightfold and 21%. Four more cases have no calculated rate. Nearly all the rates are of silanes and germanes, and none is of Mo, W, Ru, Rh or Ir, nor of an exchange between centres, a silylation, an addition to an oxo or a transfer of O.", "In 47 random cases with a rate, most of them small, a separate search from other random starts gave one over ten times higher in 1 (2%), by 300,000 times, and over ten times lower in 2.", "DFT refines only the potential's lowest saddle for a stage, unless that fails. "], "molecules": {"Ru(Me-amd)2(CO)": {"spin": "singlet", "charges_e": ["Ru +0.47"], "dipole_D": 2.3, "symmetry_number": 2}, "H2": {"spin": "singlet", "reacting_bonds": ["H–H 0.76 Å, order 1.00"], "dipole_D": 0.0, "symmetry_number": 2}, "RuH2(Me-amd)2(CO)": {"spin": "singlet", "reacting_bonds": ["Ru–H 1.60 Å, order 0.65", "Ru–H 1.60 Å, order 0.66"], "charges_e": ["Ru +0.42"], "dipole_D": 4.53, "symmetry_number": 2}}, "the_parted_bond_in_the_product": "H–H 2.77 Å, order 0.00", "reaction_enthalpy_at_298_K_kJ_mol": {"ωB97M-V": 13.0, "PW6B95-D3(BJ)": 21.6, "PBE0-D3(BJ)": 4.3, "r²SCAN-D4": -2.0, "range": "23.6 kJ/mol, 231% of their mean size", "signs": "too near zero to tell"}, "of_which_zero_point_kJ_mol": 17.3, "reaction_entropy_at_298_K_J_mol_K": -123.1, "ωB97M-V_reaction_free_energy_at_1_bar_kJ_mol": {"100 °C": 58.8, "200 °C": 71.2, "300 °C": 83.7, "400 °C": 96.1}, "paths": [{"whole_spin": "singlet", "tries": 284, "path": "The lowest found, which DFT didn't confirm whole, so it has no rate. A lower one may exist.", "another_search": "Those tries were in two searches, of which the other found no path.", "stages": [{"no_barrier": "On the potential the free reactants can fall together into an intermediate with both the old and the new bonds with no barrier. ωB97X-D3(BJ) single points at 26 places on that approach, from +29 to -69 kJ/mol over those molecules in their lowest spins, show none over 4 kJ/mol, though one between two of them wouldn't show, and that functional and basis tend to bind more than ωB97M-V does."}, {"no_saddle_in_DFT": "The potential has one between an intermediate with both the old and the new bonds and the product. DFT converged no saddle from it.", "electronic_energy_of_the_potentials_saddle_over_the_free_reactants_kJ_mol": {"ωB97M-V": 64.6, "PW6B95-D3(BJ)": 75.9, "PBE0-D3(BJ)": 69.1, "r²SCAN-D4": 56.4, "range": "19.5 kJ/mol, 29% of their mean size", "signs": "agree"}}], "lowest_complexes_found": [{"what": "an intermediate with both the old and the new bonds", "enthalpy_over_the_free_reactants_at_298_K_kJ_mol": {"ωB97M-V": -62.5, "PW6B95-D3(BJ)": -51.2, "PBE0-D3(BJ)": -61.2, "r²SCAN-D4": -64.6, "range": "13.4 kJ/mol, 22% of their mean size", "signs": "agree"}, "entropy_at_298_K_J_mol_K": -126.0, "parting": ["H–H 0.88 Å, order 0.59"], "forming": ["Ru–H 1.70 Å, order 0.39", "Ru–H 1.69 Å, order 0.41"], "charge_on_the_first_reactants_atoms_e": -0.03}]}], "doubts": ["Some of these results are doubtful; see the notes after them."], "notes_on_the_results": {"doubts": ["In ωB97X-D3(BJ) RuH2(Me-amd)2(CO) has a singlet form at least 78 kJ/mol lower, in which a new H–H bond has formed, so it may not last.", "On the potential the singlet saddle's descent towards the products stops in a strained form, about 61 kJ/mol over them. The way between the two wasn't sought, so the barrier may be higher."]}, "run_times": ["search over shapes, conformers and spins, with the learned potential OrbMol-v2, 2 runs (33 to 35 atoms): 243 to 307 s each on 16 vCPUs (AMD EPYC).", "ωB97X-D3(BJ) relaxations and vibrations, and single points in four functionals, in PySCF, 2 runs (33 to 35 atoms): 9,694 to 13,255 s each on 16 vCPUs (AMD EPYC).", "search over shapes, conformers and spins, with the learned potential OrbMol-v2 (2 atoms): 12 s on 4 vCPUs (Intel Xeon).", "ωB97X-D3(BJ) relaxations and vibrations, and single points in four functionals, in PySCF (2 atoms): 8 s on 4 vCPUs (AMD EPYC).", "search for a reaction's path, with the learned potential OrbMol-v2, 2 runs (35 atoms): 2,308 to 3,440 s each on 16 vCPUs (AMD EPYC).", "ωB97X-D3(BJ) relaxation of a complex, its vibrations, and single points in four functionals, in PySCF, 2 runs (35 atoms): 8,382 to 13,238 s each on 16 vCPUs (AMD EPYC).", "ωB97X-D3(BJ) single points along a path, in PySCF (35 atoms): 2,453 s on 16 vCPUs (AMD EPYC).", "ωB97X-D3(BJ) saddle search and vibrations, and single points in four functionals, in PySCF (35 atoms): 16,761 s on 16 vCPUs (AMD EPYC)."]}